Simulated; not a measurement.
{"formula": "Ta8Nb3", "space_group": "C2/m", "property": "Bader charges", "method": {"name": "r²SCAN, with Bader's analysis of the density", "program": "our DFT code", "known_error": "In our tests on over 100 crystals, our DFT code's and VASP's mean charges of an element differed by 0.01 e in the median, and by about 0.3 e at most, in perchlorates, where our DFT code's match a calculation with all the electrons."}, "notes": ["Sites are numbered by element in the order of the structure's list, and are given only where an element's atoms differ by 0.05 e or more.", "A Bader charge is not an oxidation state: in a salt it's usually smaller, and in an alloy it also counts how the atoms share the space.", "Our own script averages the atoms' charges, and gives any maximum of the density on a bond between two like atoms of a non-metal or metalloid to those atoms.", "Electrons between the atoms, as in an electride, count as an atom's unless the density has a maximum there.", "The values leave out spin–orbit coupling."], "structure": {"cell": {"a": 15.496, "b": 4.672, "c": 5.48, "beta": 90.12}, "sites": [["Ta", "4i", 0.0914, 0, 0.4511], ["Ta", "4i", 0.1814, 0, 0.9093], ["Ta", "4i", 0.2745, 0, 0.3674], ["Ta", "4i", 0.456, 0, 0.2695], ["Nb", "2a", 0, 0, 0], ["Nb", "4i", 0.362, 0, 0.8188]], "relaxed_in": "r²SCAN", "starting_structure": "a guess, made by putting other elements into another crystal's structure, and relaxing or resizing it with learned potentials"}, "values": {"mean_charges_e": {"Ta": -0.04, "Nb": 0.11}, "charges_of_unlike_sites_e": {"Nb1": 0.08, "Nb2": 0.13}, "mean_basin_volumes_Å3": {"Ta": 18.4, "Nb": 17.0}}, "ground_state": {"method": "r²SCAN", "program": "our DFT code", "energy_above_hull_meV_per_atom": 7, "magnetic_order": "none"}, "run_times": {"this_property": ["Our DFT code, r²SCAN single point with Bader charges (11 atoms, 480 k-points): 30 s on 16 vCPUs (AMD EPYC)."]}}